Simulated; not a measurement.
{"series": "Thermal ALD on IrSi(011) with SiH2Cl2", "what_changes": "the metal's precursor", "about": "These values are gathered from the members' own records, and the series may have further members that aren't given here. A pair of members is compared in the methods that have both. The methods disagree on it if two put it in opposite orders, each by more than any stated margin, and it's otherwise too close to tell if one is within that margin. Signs are counted likewise. A percentage is null where the mean size is within the margin. Agreement between methods doesn't show that they're right.", "quantities": [{"quantity": "the lowest temperature at which the film grows, limited or not, in K"}, {"quantity": "the lowest temperature at which the precursor by itself goes on depositing its metal, or a carbide, nitride, oxide or phosphide of it, in K", "methods_and_checks": ["Our own mean-field simulations of thermal ALD on one face of the film, every 25 °C from 50 to 650 °C, with rate constants from plane-wave DFT: rev-vdW-DF2's structures and vibrations, and each functional's single points. Doses are 10 Pa of the precursor for 2 s and 100 Pa of each co-reactant for 10 s. optB88-vdW is close kin to rev-vdW-DF2, and RPBE has no dispersion, which can give a molecule a false barrier to landing. The model has only the film's own surface and buries free carbon only where a quantity says so, so it can miss the decomposition that ends a real window. It assumes that by-products never return, so that an uphill cycle can run, that a dose of Si or B limits itself, and that just one layer of a compound film can react in a cycle, and mixes freely. It also assumes that H and a co-reactant's own species don't crowd the precursor's, though in DFT's layers they do. Many windows rest on that, so a note gives rev-vdW-DF2's value with shared crowding where it differs. Each cycle has its own list of steps, whose choice can change a carbon-bearing precursor's growth hundreds of times, and decide whether there is any. A full layer can jam, since a step's products need their whole size in it, which can give a false lack of growth. Growth can be very sensitive to those sizes: making one residue 7% smaller cut one cycle's a hundredfold, and giving fragments that differ only in H their own sizes, in place of one, moved some onsets by over 200 K, in several functionals alike. Growth counts as the film's where it's near its composition, the precursor doesn't go on depositing with its residues, and no one foreign solid stays favoured, with over one atom a nm² of its foreign elements on the face, through all the doses (in unlimited growth, the precursor's) of the last cycle, or of most of the last ones where they swing. One usually is after some dose, so a real film may be impure. Growth doesn't count as self-limited where a longer dose of the precursor, or of a co-reactant with Al or Zn, was found to raise the deposit steeply, to several layers. All four functionals put every checked deposition from a halide, a carbonyl or RuO4 too far uphill, by about half of its enthalpy's mean size, so a lack of growth, or etching, may be false even where they agree. This model missed our pass mark against published processes (70% of each outcome right, and temperatures within 50 K, better than guessing their median and 75% in order). So did an earlier version, whose cases guided its changes. It ran at its own doses, on flat faces, and is fitted to no case, but wasn't built blind to any. Growth counted, self-limited or not, at any temperature that the paper tried, unless one foreign solid stayed favoured. The figures are rev-vdW-DF2's. Its new cases are too few for a pass. Of 6 processes that grew the metal, it grew it in 3, but all of those are just old cases with one more dose. In 6 that grew an oxide or a nitride, it grew no metal, but nothing else either. For 7 precursors, its temperatures of decomposition were a mean 219 K from the published ones (42% of the absolute temperature; +162 K with its sign), or 120 K (23%; +40 K) if their carbon can become graphite, against 85 K for guessing their median. Many of the published ones are only upper bounds, and one is disputed. On the old cases, which are no test of the changes, it grew the metal in 19 of the 24 that did (RPBE in 4, and rev-vdW-DF2 in 2 if every adsorbate crowds every other), and wrongly in 3 of the 11 that didn't. It was off by 78 K (16%; +58 K) in 18 lowest reported temperatures of growth, against 47 K for guessing, and by 267 K (50%; +255 K) in 8 of decomposition, or 126 K (24%; +37 K) with graphite, against 86 K. Temperatures outside 50 to 650 °C count as those ends, and without graphite 9 of the 15 precursors didn't decompose below 650 °C. Most of the processes that grew the metal burn the ligands of Ru, Rh or Ir, and none confirms the model's growth from a chloride, or of a silicide or an aluminide. The model also missed our pass mark on published processes for Co, Cu, Ni, Pt, W and four nitrides, with no silicide or aluminide among them. They were listed beforehand, but the model was then changed after runs on closely related cycles, and a few weren't calculated. In rev-vdW-DF2 it grew the metal in 13 of 15 that did (7 if every adsorbate crowds every other, and 4 in RPBE), though two of those were only a Cu precursor's own decomposition. The count stayed at 13 until more of nitrogen's steps were added, which made it 14, but that came after these results had been seen, so the gain is no test. It grew the metal in just 2 of 12 more that had been set aside as poorer tests. It grew a conducting nitride in 2 of 10 that did, and only from 450 °C. Of 28 that gave an oxide, another nitride or nothing, it wrongly grew the conductor in 11 (4 with that crowding), and nothing in 14. With O₂ or O₃ as the only co-reactant, all 12 processes of Co, Cu, Ni and W really gave oxides, but it gave the metal in 7. It was off by a mean 122 K (23% of the absolute temperature; +89 K with its sign) in 11 lowest reported temperatures of growth, most of all on the nitrides, against 79 K for guessing their median. In 11 temperatures of decomposition, many only bounds and none on Cu or Ni, it was off by 264 K (51%; +264 K), or 135 K (26%; +84 K) with graphite, against 66 K. Those figures count as 650 °C the 2 that didn't grow below that, and the 7 that didn't decompose (1 with graphite)."], "members": [{"member": "Ir(C2H4)2Cp", "note": "No temperature can be given in RPBE. Any metal from the precursor by itself grows at this compound face's rates, though it would soon cover the face, so such growth may be false. The precursor's carbon has no sink in the model's main runs, so any that stays shuts the face, and limits the growth by assumption. A lack of deposition by the precursor alone, or a window's upper end, is therefore no sign that it's stable. In the other limit, if its carbon can also become graphite with no barrier, which may be too easy, the precursor alone first goes on depositing at 400 °C in rev-vdW-DF2. Only bare C atoms and chains become graphite, so any other fragments can jam the face, and delay that by over 100 K.", "rev-vdW-DF2": 723.0, "r²SCAN+rVV10": 748.0, "optB88-vdW": 698.0}, {"member": "Ir(CH2CHCH2)(CO)3", "note": "Any metal from the precursor by itself grows at this compound face's rates, though it would soon cover the face, so such growth may be false. The precursor's carbon has no sink in the model's main runs, so any that stays shuts the face, and limits the growth by assumption. A lack of deposition by the precursor alone, or a window's upper end, is therefore no sign that it's stable. In the other limit, if its carbon can also become graphite with no barrier, which may be too easy, the precursor alone first goes on depositing at 225 °C in rev-vdW-DF2. Only bare C atoms and chains become graphite, so any other fragments can jam the face, and delay that by over 100 K.", "rev-vdW-DF2": 498.0, "optB88-vdW": 498.0}, {"member": "Ir(CH2CHCH2)3", "note": "No temperature can be given in RPBE. Any metal from the precursor by itself grows at this compound face's rates, though it would soon cover the face, so such growth may be false. The precursor's carbon has no sink in the model's main runs, so any that stays shuts the face, and limits the growth by assumption. A lack of deposition by the precursor alone, or a window's upper end, is therefore no sign that it's stable. In the other limit, if its carbon can also become graphite with no barrier, which may be too easy, the precursor alone first goes on depositing at 225 °C in rev-vdW-DF2. Only bare C atoms and chains become graphite, so any other fragments can jam the face, and delay that by over 100 K.", "rev-vdW-DF2": 498.0}, {"member": "Ir(EtCp)(cod)", "note": "No temperature can be given in rev-vdW-DF2, r²SCAN+rVV10 and RPBE. Any metal from the precursor by itself grows at this compound face's rates, though it would soon cover the face, so such growth may be false. The precursor's carbon has no sink in the model's main runs, so any that stays shuts the face, and limits the growth by assumption. A lack of deposition by the precursor alone, or a window's upper end, is therefore no sign that it's stable. In the other limit, if its carbon can also become graphite with no barrier, which may be too easy, the precursor alone first goes on depositing at 500 °C in rev-vdW-DF2. Only bare C atoms and chains become graphite, so any other fragments can jam the face, and delay that by over 100 K.", "optB88-vdW": 798.0}, {"member": "Ir(Me-amd)(CO)2", "note": "Any metal from the precursor by itself grows at this compound face's rates, though it would soon cover the face, so such growth may be false. As the precursor lands, a ligand already lets go of much of its hold on the metal, so its binding includes that, and its first barriers aren't those of the whole molecule. Whether a search finds such a form is partly chance, and can make similar precursors' binding differ by over 2 eV. The precursor's carbon has no sink in the model's main runs, so any that stays shuts the face, and limits the growth by assumption. A lack of deposition by the precursor alone, or a window's upper end, is therefore no sign that it's stable. In the other limit, if its carbon can also become graphite with no barrier, which may be too easy, the precursor alone first goes on depositing at 225 °C in rev-vdW-DF2. Only bare C atoms and chains become graphite, so any other fragments can jam the face, and delay that by over 100 K.", "rev-vdW-DF2": 498.0, "r²SCAN+rVV10": 573.0, "optB88-vdW": 448.0, "RPBE": 448.0}, {"member": "Ir(acac)(CO)2", "note": "No temperature can be given in r²SCAN+rVV10, optB88-vdW and RPBE. With shared crowding, 873 K. Any metal from the precursor by itself grows at this compound face's rates, though it would soon cover the face, so such growth may be false. As the precursor lands, a ligand already lets go of much of its hold on the metal, so its binding includes that, and its first barriers aren't those of the whole molecule. Whether a search finds such a form is partly chance, and can make similar precursors' binding differ by over 2 eV. The precursor's carbon has no sink in the model's main runs, so any that stays shuts the face, and limits the growth by assumption. A lack of deposition by the precursor alone, or a window's upper end, is therefore no sign that it's stable. In the other limit, if its carbon can also become graphite with no barrier, which may be too easy, the precursor alone first goes on depositing at 550 °C in rev-vdW-DF2. Only bare C atoms and chains become graphite, so any other fragments can jam the face, and delay that by over 100 K. Near or below the simulated amounts of O*, DFT's layers rebuild the face or react, so their saturation is unsure, and a real face may go on reacting.", "rev-vdW-DF2": 823.0}, {"member": "Ir(acac)3", "note": "No temperature can be given in RPBE. Any metal from the precursor by itself grows at this compound face's rates, though it would soon cover the face, so such growth may be false. The precursor's carbon has no sink in the model's main runs, so any that stays shuts the face, and limits the growth by assumption. A lack of deposition by the precursor alone, or a window's upper end, is therefore no sign that it's stable. In the other limit, if its carbon can also become graphite with no barrier, which may be too easy, the precursor alone first goes on depositing at 250 °C in rev-vdW-DF2. Only bare C atoms and chains become graphite, so any other fragments can jam the face, and delay that by over 100 K.", "r²SCAN+rVV10": 598.0, "optB88-vdW": 623.0}, {"member": "IrCl(CO)3", "note": "Any metal from the precursor by itself grows at this compound face's rates, though it would soon cover the face, so such growth may be false. The precursor's carbon has no sink in the model's main runs, so any that stays shuts the face, and limits the growth by assumption. A lack of deposition by the precursor alone, or a window's upper end, is therefore no sign that it's stable. In the other limit, if its carbon can also become graphite with no barrier, which may be too easy, the precursor alone first goes on depositing at 325 °C in rev-vdW-DF2. Only bare C atoms and chains become graphite, so any other fragments can jam the face, and delay that by over 100 K. Near or below the simulated amounts of Cl*, DFT's layers rebuild the face or react, so their saturation is unsure, and a real face may go on reacting.", "rev-vdW-DF2": 598.0, "r²SCAN+rVV10": 623.0, "optB88-vdW": 623.0, "RPBE": 673.0}, {"member": "IrCl3", "note": "Any metal from the precursor by itself grows at this compound face's rates, though it would soon cover the face, so such growth may be false. In rev-vdW-DF2, if it is as volatile as IrI3, IrCl3's dose is over 10,000 times its vapour pressure at 50 to 600 °C, so it would probably just condense there. The model doesn't let it, so any growth there may be false. Near or below the simulated amounts of Cl*, DFT's layers rebuild the face or react, so their saturation is unsure, and a real face may go on reacting.", "rev-vdW-DF2": 448.0, "r²SCAN+rVV10": 473.0, "optB88-vdW": 473.0, "RPBE": 373.0}, {"member": "IrCp(CO)2", "note": "With shared crowding, 673 K. Any metal from the precursor by itself grows at this compound face's rates, though it would soon cover the face, so such growth may be false. As the precursor lands, a ligand already lets go of much of its hold on the metal, so its binding includes that, and its first barriers aren't those of the whole molecule. Whether a search finds such a form is partly chance, and can make similar precursors' binding differ by over 2 eV. The precursor's carbon has no sink in the model's main runs, so any that stays shuts the face, and limits the growth by assumption. A lack of deposition by the precursor alone, or a window's upper end, is therefore no sign that it's stable. In the other limit, if its carbon can also become graphite with no barrier, which may be too easy, the precursor alone first goes on depositing at 350 °C in rev-vdW-DF2. Only bare C atoms and chains become graphite, so any other fragments can jam the face, and delay that by over 100 K.", "rev-vdW-DF2": 648.0, "r²SCAN+rVV10": 723.0, "optB88-vdW": 648.0, "RPBE": 698.0}, {"member": "IrF6", "note": "None up to 923 K in rev-vdW-DF2, r²SCAN+rVV10, optB88-vdW and RPBE. Near or below the simulated amounts of F*, DFT's layers rebuild the face or react, so their saturation is unsure, and a real face may go on reacting."}, {"member": "IrH(PF3)4", "note": "None up to 923 K in RPBE. With shared crowding, 873 K. Any metal from the precursor by itself grows at this compound face's rates, though it would soon cover the face, so such growth may be false. Near or below the simulated amounts of P*, DFT's layers rebuild the face or react, so their saturation is unsure, and a real face may go on reacting.", "rev-vdW-DF2": 898.0, "r²SCAN+rVV10": 923.0, "optB88-vdW": 873.0}]}, {"quantity": "the lowest temperature at which one dose of the precursor by itself leaves a C atom a nm² in broken ligands, in K", "methods_and_checks": ["Our own mean-field simulations of thermal ALD on one face of the film, every 25 °C from 50 to 650 °C, with rate constants from plane-wave DFT: rev-vdW-DF2's structures and vibrations, and each functional's single points. Doses are 10 Pa of the precursor for 2 s and 100 Pa of each co-reactant for 10 s. optB88-vdW is close kin to rev-vdW-DF2, and RPBE has no dispersion, which can give a molecule a false barrier to landing. The model has only the film's own surface and buries free carbon only where a quantity says so, so it can miss the decomposition that ends a real window. It assumes that by-products never return, so that an uphill cycle can run, that a dose of Si or B limits itself, and that just one layer of a compound film can react in a cycle, and mixes freely. It also assumes that H and a co-reactant's own species don't crowd the precursor's, though in DFT's layers they do. Many windows rest on that, so a note gives rev-vdW-DF2's value with shared crowding where it differs. Each cycle has its own list of steps, whose choice can change a carbon-bearing precursor's growth hundreds of times, and decide whether there is any. A full layer can jam, since a step's products need their whole size in it, which can give a false lack of growth. Growth can be very sensitive to those sizes: making one residue 7% smaller cut one cycle's a hundredfold, and giving fragments that differ only in H their own sizes, in place of one, moved some onsets by over 200 K, in several functionals alike. Growth counts as the film's where it's near its composition, the precursor doesn't go on depositing with its residues, and no one foreign solid stays favoured, with over one atom a nm² of its foreign elements on the face, through all the doses (in unlimited growth, the precursor's) of the last cycle, or of most of the last ones where they swing. One usually is after some dose, so a real film may be impure. Growth doesn't count as self-limited where a longer dose of the precursor, or of a co-reactant with Al or Zn, was found to raise the deposit steeply, to several layers. All four functionals put every checked deposition from a halide, a carbonyl or RuO4 too far uphill, by about half of its enthalpy's mean size, so a lack of growth, or etching, may be false even where they agree. This model missed our pass mark against published processes (70% of each outcome right, and temperatures within 50 K, better than guessing their median and 75% in order). So did an earlier version, whose cases guided its changes. It ran at its own doses, on flat faces, and is fitted to no case, but wasn't built blind to any. Growth counted, self-limited or not, at any temperature that the paper tried, unless one foreign solid stayed favoured. The figures are rev-vdW-DF2's. Its new cases are too few for a pass. Of 6 processes that grew the metal, it grew it in 3, but all of those are just old cases with one more dose. In 6 that grew an oxide or a nitride, it grew no metal, but nothing else either. For 7 precursors, its temperatures of decomposition were a mean 219 K from the published ones (42% of the absolute temperature; +162 K with its sign), or 120 K (23%; +40 K) if their carbon can become graphite, against 85 K for guessing their median. Many of the published ones are only upper bounds, and one is disputed. On the old cases, which are no test of the changes, it grew the metal in 19 of the 24 that did (RPBE in 4, and rev-vdW-DF2 in 2 if every adsorbate crowds every other), and wrongly in 3 of the 11 that didn't. It was off by 78 K (16%; +58 K) in 18 lowest reported temperatures of growth, against 47 K for guessing, and by 267 K (50%; +255 K) in 8 of decomposition, or 126 K (24%; +37 K) with graphite, against 86 K. Temperatures outside 50 to 650 °C count as those ends, and without graphite 9 of the 15 precursors didn't decompose below 650 °C. Most of the processes that grew the metal burn the ligands of Ru, Rh or Ir, and none confirms the model's growth from a chloride, or of a silicide or an aluminide. The model also missed our pass mark on published processes for Co, Cu, Ni, Pt, W and four nitrides, with no silicide or aluminide among them. They were listed beforehand, but the model was then changed after runs on closely related cycles, and a few weren't calculated. In rev-vdW-DF2 it grew the metal in 13 of 15 that did (7 if every adsorbate crowds every other, and 4 in RPBE), though two of those were only a Cu precursor's own decomposition. The count stayed at 13 until more of nitrogen's steps were added, which made it 14, but that came after these results had been seen, so the gain is no test. It grew the metal in just 2 of 12 more that had been set aside as poorer tests. It grew a conducting nitride in 2 of 10 that did, and only from 450 °C. Of 28 that gave an oxide, another nitride or nothing, it wrongly grew the conductor in 11 (4 with that crowding), and nothing in 14. With O₂ or O₃ as the only co-reactant, all 12 processes of Co, Cu, Ni and W really gave oxides, but it gave the metal in 7. It was off by a mean 122 K (23% of the absolute temperature; +89 K with its sign) in 11 lowest reported temperatures of growth, most of all on the nitrides, against 79 K for guessing their median. In 11 temperatures of decomposition, many only bounds and none on Cu or Ni, it was off by 264 K (51%; +264 K), or 135 K (26%; +84 K) with graphite, against 66 K. Those figures count as 650 °C the 2 that didn't grow below that, and the 7 that didn't decompose (1 with graphite)."], "members": [{"member": "Ir(C2H4)2Cp", "note": "None up to 923 K in RPBE. Perhaps lower in r²SCAN+rVV10. Any metal from the precursor by itself grows at this compound face's rates, though it would soon cover the face, so such growth may be false. The precursor's carbon has no sink in the model's main runs, so any that stays shuts the face, and limits the growth by assumption. A lack of deposition by the precursor alone, or a window's upper end, is therefore no sign that it's stable. In the other limit, if its carbon can also become graphite with no barrier, which may be too easy, the precursor alone first goes on depositing at 400 °C in rev-vdW-DF2. Only bare C atoms and chains become graphite, so any other fragments can jam the face, and delay that by over 100 K.", "r²SCAN+rVV10": 323.0, "optB88-vdW": 498.0}, {"member": "Ir(CH2CHCH2)(CO)3", "note": "Perhaps lower in rev-vdW-DF2, r²SCAN+rVV10, optB88-vdW and RPBE. Any metal from the precursor by itself grows at this compound face's rates, though it would soon cover the face, so such growth may be false. The precursor's carbon has no sink in the model's main runs, so any that stays shuts the face, and limits the growth by assumption. A lack of deposition by the precursor alone, or a window's upper end, is therefore no sign that it's stable. In the other limit, if its carbon can also become graphite with no barrier, which may be too easy, the precursor alone first goes on depositing at 225 °C in rev-vdW-DF2. Only bare C atoms and chains become graphite, so any other fragments can jam the face, and delay that by over 100 K.", "rev-vdW-DF2": 323.0, "r²SCAN+rVV10": 323.0, "optB88-vdW": 323.0, "RPBE": 323.0}, {"member": "Ir(CH2CHCH2)3", "note": "None up to 923 K in RPBE. Perhaps lower in rev-vdW-DF2, r²SCAN+rVV10 and optB88-vdW. With shared crowding, 348 K. Any metal from the precursor by itself grows at this compound face's rates, though it would soon cover the face, so such growth may be false. The precursor's carbon has no sink in the model's main runs, so any that stays shuts the face, and limits the growth by assumption. A lack of deposition by the precursor alone, or a window's upper end, is therefore no sign that it's stable. In the other limit, if its carbon can also become graphite with no barrier, which may be too easy, the precursor alone first goes on depositing at 225 °C in rev-vdW-DF2. Only bare C atoms and chains become graphite, so any other fragments can jam the face, and delay that by over 100 K.", "rev-vdW-DF2": 323.0, "r²SCAN+rVV10": 323.0, "optB88-vdW": 323.0}, {"member": "Ir(EtCp)(cod)", "note": "None up to 923 K in RPBE. Perhaps lower in rev-vdW-DF2, r²SCAN+rVV10 and optB88-vdW. Any metal from the precursor by itself grows at this compound face's rates, though it would soon cover the face, so such growth may be false. The precursor's carbon has no sink in the model's main runs, so any that stays shuts the face, and limits the growth by assumption. A lack of deposition by the precursor alone, or a window's upper end, is therefore no sign that it's stable. In the other limit, if its carbon can also become graphite with no barrier, which may be too easy, the precursor alone first goes on depositing at 500 °C in rev-vdW-DF2. Only bare C atoms and chains become graphite, so any other fragments can jam the face, and delay that by over 100 K.", "rev-vdW-DF2": 323.0, "r²SCAN+rVV10": 323.0, "optB88-vdW": 323.0}, {"member": "Ir(Me-amd)(CO)2", "note": "Perhaps lower in rev-vdW-DF2, r²SCAN+rVV10 and optB88-vdW. Any metal from the precursor by itself grows at this compound face's rates, though it would soon cover the face, so such growth may be false. As the precursor lands, a ligand already lets go of much of its hold on the metal, so its binding includes that, and its first barriers aren't those of the whole molecule. Whether a search finds such a form is partly chance, and can make similar precursors' binding differ by over 2 eV. The precursor's carbon has no sink in the model's main runs, so any that stays shuts the face, and limits the growth by assumption. A lack of deposition by the precursor alone, or a window's upper end, is therefore no sign that it's stable. In the other limit, if its carbon can also become graphite with no barrier, which may be too easy, the precursor alone first goes on depositing at 225 °C in rev-vdW-DF2. Only bare C atoms and chains become graphite, so any other fragments can jam the face, and delay that by over 100 K.", "rev-vdW-DF2": 323.0, "r²SCAN+rVV10": 323.0, "optB88-vdW": 323.0, "RPBE": 373.0}, {"member": "Ir(acac)(CO)2", "note": "Perhaps lower in rev-vdW-DF2, r²SCAN+rVV10, optB88-vdW and RPBE. Any metal from the precursor by itself grows at this compound face's rates, though it would soon cover the face, so such growth may be false. As the precursor lands, a ligand already lets go of much of its hold on the metal, so its binding includes that, and its first barriers aren't those of the whole molecule. Whether a search finds such a form is partly chance, and can make similar precursors' binding differ by over 2 eV. The precursor's carbon has no sink in the model's main runs, so any that stays shuts the face, and limits the growth by assumption. A lack of deposition by the precursor alone, or a window's upper end, is therefore no sign that it's stable. In the other limit, if its carbon can also become graphite with no barrier, which may be too easy, the precursor alone first goes on depositing at 550 °C in rev-vdW-DF2. Only bare C atoms and chains become graphite, so any other fragments can jam the face, and delay that by over 100 K. Near or below the simulated amounts of O*, DFT's layers rebuild the face or react, so their saturation is unsure, and a real face may go on reacting.", "rev-vdW-DF2": 323.0, "r²SCAN+rVV10": 323.0, "optB88-vdW": 323.0, "RPBE": 323.0}, {"member": "Ir(acac)3", "note": "None up to 923 K in RPBE. Any metal from the precursor by itself grows at this compound face's rates, though it would soon cover the face, so such growth may be false. The precursor's carbon has no sink in the model's main runs, so any that stays shuts the face, and limits the growth by assumption. A lack of deposition by the precursor alone, or a window's upper end, is therefore no sign that it's stable. In the other limit, if its carbon can also become graphite with no barrier, which may be too easy, the precursor alone first goes on depositing at 250 °C in rev-vdW-DF2. Only bare C atoms and chains become graphite, so any other fragments can jam the face, and delay that by over 100 K.", "rev-vdW-DF2": 373.0, "r²SCAN+rVV10": 348.0, "optB88-vdW": 423.0}, {"member": "IrCl(CO)3", "note": "None up to 923 K in rev-vdW-DF2, r²SCAN+rVV10, optB88-vdW and RPBE. Any metal from the precursor by itself grows at this compound face's rates, though it would soon cover the face, so such growth may be false. The precursor's carbon has no sink in the model's main runs, so any that stays shuts the face, and limits the growth by assumption. A lack of deposition by the precursor alone, or a window's upper end, is therefore no sign that it's stable. In the other limit, if its carbon can also become graphite with no barrier, which may be too easy, the precursor alone first goes on depositing at 325 °C in rev-vdW-DF2. Only bare C atoms and chains become graphite, so any other fragments can jam the face, and delay that by over 100 K. Near or below the simulated amounts of Cl*, DFT's layers rebuild the face or react, so their saturation is unsure, and a real face may go on reacting."}, {"member": "IrCp(CO)2", "note": "Perhaps lower in rev-vdW-DF2, r²SCAN+rVV10 and optB88-vdW. With shared crowding, 473 K. Any metal from the precursor by itself grows at this compound face's rates, though it would soon cover the face, so such growth may be false. As the precursor lands, a ligand already lets go of much of its hold on the metal, so its binding includes that, and its first barriers aren't those of the whole molecule. Whether a search finds such a form is partly chance, and can make similar precursors' binding differ by over 2 eV. The precursor's carbon has no sink in the model's main runs, so any that stays shuts the face, and limits the growth by assumption. A lack of deposition by the precursor alone, or a window's upper end, is therefore no sign that it's stable. In the other limit, if its carbon can also become graphite with no barrier, which may be too easy, the precursor alone first goes on depositing at 350 °C in rev-vdW-DF2. Only bare C atoms and chains become graphite, so any other fragments can jam the face, and delay that by over 100 K.", "rev-vdW-DF2": 323.0, "r²SCAN+rVV10": 323.0, "optB88-vdW": 323.0, "RPBE": 348.0}]}, {"quantity": "the lowest temperature at which the precursor by itself goes on depositing if its carbon can also become graphite with no barrier, in K", "methods_and_checks": ["Our own mean-field simulations of thermal ALD on one face of the film, every 25 °C from 50 to 650 °C, with rate constants from plane-wave DFT: rev-vdW-DF2's structures and vibrations, and each functional's single points. Doses are 10 Pa of the precursor for 2 s and 100 Pa of each co-reactant for 10 s. optB88-vdW is close kin to rev-vdW-DF2, and RPBE has no dispersion, which can give a molecule a false barrier to landing. The model has only the film's own surface and buries free carbon only where a quantity says so, so it can miss the decomposition that ends a real window. It assumes that by-products never return, so that an uphill cycle can run, that a dose of Si or B limits itself, and that just one layer of a compound film can react in a cycle, and mixes freely. It also assumes that H and a co-reactant's own species don't crowd the precursor's, though in DFT's layers they do. Many windows rest on that, so a note gives rev-vdW-DF2's value with shared crowding where it differs. Each cycle has its own list of steps, whose choice can change a carbon-bearing precursor's growth hundreds of times, and decide whether there is any. A full layer can jam, since a step's products need their whole size in it, which can give a false lack of growth. Growth can be very sensitive to those sizes: making one residue 7% smaller cut one cycle's a hundredfold, and giving fragments that differ only in H their own sizes, in place of one, moved some onsets by over 200 K, in several functionals alike. Growth counts as the film's where it's near its composition, the precursor doesn't go on depositing with its residues, and no one foreign solid stays favoured, with over one atom a nm² of its foreign elements on the face, through all the doses (in unlimited growth, the precursor's) of the last cycle, or of most of the last ones where they swing. One usually is after some dose, so a real film may be impure. Growth doesn't count as self-limited where a longer dose of the precursor, or of a co-reactant with Al or Zn, was found to raise the deposit steeply, to several layers. All four functionals put every checked deposition from a halide, a carbonyl or RuO4 too far uphill, by about half of its enthalpy's mean size, so a lack of growth, or etching, may be false even where they agree. This model missed our pass mark against published processes (70% of each outcome right, and temperatures within 50 K, better than guessing their median and 75% in order). So did an earlier version, whose cases guided its changes. It ran at its own doses, on flat faces, and is fitted to no case, but wasn't built blind to any. Growth counted, self-limited or not, at any temperature that the paper tried, unless one foreign solid stayed favoured. The figures are rev-vdW-DF2's. Its new cases are too few for a pass. Of 6 processes that grew the metal, it grew it in 3, but all of those are just old cases with one more dose. In 6 that grew an oxide or a nitride, it grew no metal, but nothing else either. For 7 precursors, its temperatures of decomposition were a mean 219 K from the published ones (42% of the absolute temperature; +162 K with its sign), or 120 K (23%; +40 K) if their carbon can become graphite, against 85 K for guessing their median. Many of the published ones are only upper bounds, and one is disputed. On the old cases, which are no test of the changes, it grew the metal in 19 of the 24 that did (RPBE in 4, and rev-vdW-DF2 in 2 if every adsorbate crowds every other), and wrongly in 3 of the 11 that didn't. It was off by 78 K (16%; +58 K) in 18 lowest reported temperatures of growth, against 47 K for guessing, and by 267 K (50%; +255 K) in 8 of decomposition, or 126 K (24%; +37 K) with graphite, against 86 K. Temperatures outside 50 to 650 °C count as those ends, and without graphite 9 of the 15 precursors didn't decompose below 650 °C. Most of the processes that grew the metal burn the ligands of Ru, Rh or Ir, and none confirms the model's growth from a chloride, or of a silicide or an aluminide. The model also missed our pass mark on published processes for Co, Cu, Ni, Pt, W and four nitrides, with no silicide or aluminide among them. They were listed beforehand, but the model was then changed after runs on closely related cycles, and a few weren't calculated. In rev-vdW-DF2 it grew the metal in 13 of 15 that did (7 if every adsorbate crowds every other, and 4 in RPBE), though two of those were only a Cu precursor's own decomposition. The count stayed at 13 until more of nitrogen's steps were added, which made it 14, but that came after these results had been seen, so the gain is no test. It grew the metal in just 2 of 12 more that had been set aside as poorer tests. It grew a conducting nitride in 2 of 10 that did, and only from 450 °C. Of 28 that gave an oxide, another nitride or nothing, it wrongly grew the conductor in 11 (4 with that crowding), and nothing in 14. With O₂ or O₃ as the only co-reactant, all 12 processes of Co, Cu, Ni and W really gave oxides, but it gave the metal in 7. It was off by a mean 122 K (23% of the absolute temperature; +89 K with its sign) in 11 lowest reported temperatures of growth, most of all on the nitrides, against 79 K for guessing their median. In 11 temperatures of decomposition, many only bounds and none on Cu or Ni, it was off by 264 K (51%; +264 K), or 135 K (26%; +84 K) with graphite, against 66 K. Those figures count as 650 °C the 2 that didn't grow below that, and the 7 that didn't decompose (1 with graphite)."], "members": [{"member": "Ir(C2H4)2Cp", "note": "No temperature can be given in RPBE. Any metal from the precursor by itself grows at this compound face's rates, though it would soon cover the face, so such growth may be false. The precursor's carbon has no sink in the model's main runs, so any that stays shuts the face, and limits the growth by assumption. A lack of deposition by the precursor alone, or a window's upper end, is therefore no sign that it's stable. In the other limit, if its carbon can also become graphite with no barrier, which may be too easy, the precursor alone first goes on depositing at 400 °C in rev-vdW-DF2. Only bare C atoms and chains become graphite, so any other fragments can jam the face, and delay that by over 100 K.", "rev-vdW-DF2": 673.0, "r²SCAN+rVV10": 723.0, "optB88-vdW": 673.0}, {"member": "Ir(CH2CHCH2)(CO)3", "note": "Any metal from the precursor by itself grows at this compound face's rates, though it would soon cover the face, so such growth may be false. The precursor's carbon has no sink in the model's main runs, so any that stays shuts the face, and limits the growth by assumption. A lack of deposition by the precursor alone, or a window's upper end, is therefore no sign that it's stable. In the other limit, if its carbon can also become graphite with no barrier, which may be too easy, the precursor alone first goes on depositing at 225 °C in rev-vdW-DF2. Only bare C atoms and chains become graphite, so any other fragments can jam the face, and delay that by over 100 K.", "rev-vdW-DF2": 498.0, "optB88-vdW": 498.0}, {"member": "Ir(CH2CHCH2)3", "note": "No temperature can be given in RPBE. Any metal from the precursor by itself grows at this compound face's rates, though it would soon cover the face, so such growth may be false. The precursor's carbon has no sink in the model's main runs, so any that stays shuts the face, and limits the growth by assumption. A lack of deposition by the precursor alone, or a window's upper end, is therefore no sign that it's stable. In the other limit, if its carbon can also become graphite with no barrier, which may be too easy, the precursor alone first goes on depositing at 225 °C in rev-vdW-DF2. Only bare C atoms and chains become graphite, so any other fragments can jam the face, and delay that by over 100 K.", "rev-vdW-DF2": 498.0}, {"member": "Ir(EtCp)(cod)", "note": "No temperature can be given in RPBE. Any metal from the precursor by itself grows at this compound face's rates, though it would soon cover the face, so such growth may be false. The precursor's carbon has no sink in the model's main runs, so any that stays shuts the face, and limits the growth by assumption. A lack of deposition by the precursor alone, or a window's upper end, is therefore no sign that it's stable. In the other limit, if its carbon can also become graphite with no barrier, which may be too easy, the precursor alone first goes on depositing at 500 °C in rev-vdW-DF2. Only bare C atoms and chains become graphite, so any other fragments can jam the face, and delay that by over 100 K.", "rev-vdW-DF2": 773.0, "r²SCAN+rVV10": 798.0, "optB88-vdW": 773.0}, {"member": "Ir(Me-amd)(CO)2", "note": "Any metal from the precursor by itself grows at this compound face's rates, though it would soon cover the face, so such growth may be false. As the precursor lands, a ligand already lets go of much of its hold on the metal, so its binding includes that, and its first barriers aren't those of the whole molecule. Whether a search finds such a form is partly chance, and can make similar precursors' binding differ by over 2 eV. The precursor's carbon has no sink in the model's main runs, so any that stays shuts the face, and limits the growth by assumption. A lack of deposition by the precursor alone, or a window's upper end, is therefore no sign that it's stable. In the other limit, if its carbon can also become graphite with no barrier, which may be too easy, the precursor alone first goes on depositing at 225 °C in rev-vdW-DF2. Only bare C atoms and chains become graphite, so any other fragments can jam the face, and delay that by over 100 K.", "rev-vdW-DF2": 498.0, "r²SCAN+rVV10": 573.0, "optB88-vdW": 448.0, "RPBE": 448.0}, {"member": "Ir(acac)(CO)2", "note": "No temperature can be given in r²SCAN+rVV10, optB88-vdW and RPBE. With shared crowding, 873 K. Any metal from the precursor by itself grows at this compound face's rates, though it would soon cover the face, so such growth may be false. As the precursor lands, a ligand already lets go of much of its hold on the metal, so its binding includes that, and its first barriers aren't those of the whole molecule. Whether a search finds such a form is partly chance, and can make similar precursors' binding differ by over 2 eV. The precursor's carbon has no sink in the model's main runs, so any that stays shuts the face, and limits the growth by assumption. A lack of deposition by the precursor alone, or a window's upper end, is therefore no sign that it's stable. In the other limit, if its carbon can also become graphite with no barrier, which may be too easy, the precursor alone first goes on depositing at 550 °C in rev-vdW-DF2. Only bare C atoms and chains become graphite, so any other fragments can jam the face, and delay that by over 100 K. Near or below the simulated amounts of O*, DFT's layers rebuild the face or react, so their saturation is unsure, and a real face may go on reacting.", "rev-vdW-DF2": 823.0}, {"member": "Ir(acac)3", "note": "No temperature can be given in RPBE. Any metal from the precursor by itself grows at this compound face's rates, though it would soon cover the face, so such growth may be false. The precursor's carbon has no sink in the model's main runs, so any that stays shuts the face, and limits the growth by assumption. A lack of deposition by the precursor alone, or a window's upper end, is therefore no sign that it's stable. In the other limit, if its carbon can also become graphite with no barrier, which may be too easy, the precursor alone first goes on depositing at 250 °C in rev-vdW-DF2. Only bare C atoms and chains become graphite, so any other fragments can jam the face, and delay that by over 100 K.", "r²SCAN+rVV10": 598.0, "optB88-vdW": 623.0}, {"member": "IrCl(CO)3", "note": "Any metal from the precursor by itself grows at this compound face's rates, though it would soon cover the face, so such growth may be false. The precursor's carbon has no sink in the model's main runs, so any that stays shuts the face, and limits the growth by assumption. A lack of deposition by the precursor alone, or a window's upper end, is therefore no sign that it's stable. In the other limit, if its carbon can also become graphite with no barrier, which may be too easy, the precursor alone first goes on depositing at 325 °C in rev-vdW-DF2. Only bare C atoms and chains become graphite, so any other fragments can jam the face, and delay that by over 100 K. Near or below the simulated amounts of Cl*, DFT's layers rebuild the face or react, so their saturation is unsure, and a real face may go on reacting.", "rev-vdW-DF2": 598.0, "r²SCAN+rVV10": 623.0, "optB88-vdW": 623.0, "RPBE": 673.0}, {"member": "IrCp(CO)2", "note": "With shared crowding, 648 K. Any metal from the precursor by itself grows at this compound face's rates, though it would soon cover the face, so such growth may be false. As the precursor lands, a ligand already lets go of much of its hold on the metal, so its binding includes that, and its first barriers aren't those of the whole molecule. Whether a search finds such a form is partly chance, and can make similar precursors' binding differ by over 2 eV. The precursor's carbon has no sink in the model's main runs, so any that stays shuts the face, and limits the growth by assumption. A lack of deposition by the precursor alone, or a window's upper end, is therefore no sign that it's stable. In the other limit, if its carbon can also become graphite with no barrier, which may be too easy, the precursor alone first goes on depositing at 350 °C in rev-vdW-DF2. Only bare C atoms and chains become graphite, so any other fragments can jam the face, and delay that by over 100 K.", "rev-vdW-DF2": 623.0, "r²SCAN+rVV10": 673.0, "optB88-vdW": 623.0, "RPBE": 723.0}]}, {"quantity": "the width of the film's window of self-limited growth up to 400 °C, in K (25 for each temperature in it)", "methods_and_checks": ["Our own mean-field simulations of thermal ALD on one face of the film, every 25 °C from 50 to 650 °C, with rate constants from plane-wave DFT: rev-vdW-DF2's structures and vibrations, and each functional's single points. Doses are 10 Pa of the precursor for 2 s and 100 Pa of each co-reactant for 10 s. optB88-vdW is close kin to rev-vdW-DF2, and RPBE has no dispersion, which can give a molecule a false barrier to landing. The model has only the film's own surface and buries free carbon only where a quantity says so, so it can miss the decomposition that ends a real window. It assumes that by-products never return, so that an uphill cycle can run, that a dose of Si or B limits itself, and that just one layer of a compound film can react in a cycle, and mixes freely. It also assumes that H and a co-reactant's own species don't crowd the precursor's, though in DFT's layers they do. Many windows rest on that, so a note gives rev-vdW-DF2's value with shared crowding where it differs. Each cycle has its own list of steps, whose choice can change a carbon-bearing precursor's growth hundreds of times, and decide whether there is any. A full layer can jam, since a step's products need their whole size in it, which can give a false lack of growth. Growth can be very sensitive to those sizes: making one residue 7% smaller cut one cycle's a hundredfold, and giving fragments that differ only in H their own sizes, in place of one, moved some onsets by over 200 K, in several functionals alike. Growth counts as the film's where it's near its composition, the precursor doesn't go on depositing with its residues, and no one foreign solid stays favoured, with over one atom a nm² of its foreign elements on the face, through all the doses (in unlimited growth, the precursor's) of the last cycle, or of most of the last ones where they swing. One usually is after some dose, so a real film may be impure. Growth doesn't count as self-limited where a longer dose of the precursor, or of a co-reactant with Al or Zn, was found to raise the deposit steeply, to several layers. All four functionals put every checked deposition from a halide, a carbonyl or RuO4 too far uphill, by about half of its enthalpy's mean size, so a lack of growth, or etching, may be false even where they agree. This model missed our pass mark against published processes (70% of each outcome right, and temperatures within 50 K, better than guessing their median and 75% in order). So did an earlier version, whose cases guided its changes. It ran at its own doses, on flat faces, and is fitted to no case, but wasn't built blind to any. Growth counted, self-limited or not, at any temperature that the paper tried, unless one foreign solid stayed favoured. The figures are rev-vdW-DF2's. Its new cases are too few for a pass. Of 6 processes that grew the metal, it grew it in 3, but all of those are just old cases with one more dose. In 6 that grew an oxide or a nitride, it grew no metal, but nothing else either. For 7 precursors, its temperatures of decomposition were a mean 219 K from the published ones (42% of the absolute temperature; +162 K with its sign), or 120 K (23%; +40 K) if their carbon can become graphite, against 85 K for guessing their median. Many of the published ones are only upper bounds, and one is disputed. On the old cases, which are no test of the changes, it grew the metal in 19 of the 24 that did (RPBE in 4, and rev-vdW-DF2 in 2 if every adsorbate crowds every other), and wrongly in 3 of the 11 that didn't. It was off by 78 K (16%; +58 K) in 18 lowest reported temperatures of growth, against 47 K for guessing, and by 267 K (50%; +255 K) in 8 of decomposition, or 126 K (24%; +37 K) with graphite, against 86 K. Temperatures outside 50 to 650 °C count as those ends, and without graphite 9 of the 15 precursors didn't decompose below 650 °C. Most of the processes that grew the metal burn the ligands of Ru, Rh or Ir, and none confirms the model's growth from a chloride, or of a silicide or an aluminide. The model also missed our pass mark on published processes for Co, Cu, Ni, Pt, W and four nitrides, with no silicide or aluminide among them. They were listed beforehand, but the model was then changed after runs on closely related cycles, and a few weren't calculated. In rev-vdW-DF2 it grew the metal in 13 of 15 that did (7 if every adsorbate crowds every other, and 4 in RPBE), though two of those were only a Cu precursor's own decomposition. The count stayed at 13 until more of nitrogen's steps were added, which made it 14, but that came after these results had been seen, so the gain is no test. It grew the metal in just 2 of 12 more that had been set aside as poorer tests. It grew a conducting nitride in 2 of 10 that did, and only from 450 °C. Of 28 that gave an oxide, another nitride or nothing, it wrongly grew the conductor in 11 (4 with that crowding), and nothing in 14. With O₂ or O₃ as the only co-reactant, all 12 processes of Co, Cu, Ni and W really gave oxides, but it gave the metal in 7. It was off by a mean 122 K (23% of the absolute temperature; +89 K with its sign) in 11 lowest reported temperatures of growth, most of all on the nitrides, against 79 K for guessing their median. In 11 temperatures of decomposition, many only bounds and none on Cu or Ni, it was off by 264 K (51%; +264 K), or 135 K (26%; +84 K) with graphite, against 66 K. Those figures count as 650 °C the 2 that didn't grow below that, and the 7 that didn't decompose (1 with graphite)."], "members": [{"member": "Ir(C2H4)2Cp", "note": "With shared crowding, 0 K. At 375 °C rev-vdW-DF2 favours solid C after Ir(C2H4)2Cp, by 1.61 eV an atom. The model keeps such atoms on top, for another dose to remove, so a real film may be less pure, or that solid. At 375 °C in rev-vdW-DF2; 400 to 425 °C in optB88-vdW the deposit's ratio of Si to Ir is over an eighth off 1, so some or all of it is another silicide or the metal, though it counts as IrSi. Any metal from the precursor by itself grows at this compound face's rates, though it would soon cover the face, so such growth may be false. The precursor's carbon has no sink in the model's main runs, so any that stays shuts the face, and limits the growth by assumption. A lack of deposition by the precursor alone, or a window's upper end, is therefore no sign that it's stable. In the other limit, if its carbon can also become graphite with no barrier, which may be too easy, the precursor alone first goes on depositing at 400 °C in rev-vdW-DF2. Only bare C atoms and chains become graphite, so any other fragments can jam the face, and delay that by over 100 K. In rev-vdW-DF2 at 375 °C more of the metal goes into Ir4Si5 than into IrSi. It counts as the film because the whole deposit is within 9 at.% of its composition. In rev-vdW-DF2 at 350 and 400 °C a dose converts or removes nearly all of the main solid in the one layer within reach, so with a deeper reach it might go on.", "rev-vdW-DF2": 25.0, "r²SCAN+rVV10": 0.0, "optB88-vdW": 25.0, "RPBE": 0.0}, {"member": "Ir(CH2CHCH2)(CO)3", "note": "Any metal from the precursor by itself grows at this compound face's rates, though it would soon cover the face, so such growth may be false. The precursor's carbon has no sink in the model's main runs, so any that stays shuts the face, and limits the growth by assumption. A lack of deposition by the precursor alone, or a window's upper end, is therefore no sign that it's stable. In the other limit, if its carbon can also become graphite with no barrier, which may be too easy, the precursor alone first goes on depositing at 225 °C in rev-vdW-DF2. Only bare C atoms and chains become graphite, so any other fragments can jam the face, and delay that by over 100 K.", "rev-vdW-DF2": 0.0, "r²SCAN+rVV10": 0.0, "optB88-vdW": 0.0, "RPBE": 0.0}, {"member": "Ir(CH2CHCH2)3", "note": "Any metal from the precursor by itself grows at this compound face's rates, though it would soon cover the face, so such growth may be false. The precursor's carbon has no sink in the model's main runs, so any that stays shuts the face, and limits the growth by assumption. A lack of deposition by the precursor alone, or a window's upper end, is therefore no sign that it's stable. In the other limit, if its carbon can also become graphite with no barrier, which may be too easy, the precursor alone first goes on depositing at 225 °C in rev-vdW-DF2. Only bare C atoms and chains become graphite, so any other fragments can jam the face, and delay that by over 100 K.", "rev-vdW-DF2": 0.0, "r²SCAN+rVV10": 0.0, "optB88-vdW": 0.0, "RPBE": 0.0}, {"member": "Ir(EtCp)(cod)", "note": "Any metal from the precursor by itself grows at this compound face's rates, though it would soon cover the face, so such growth may be false. The precursor's carbon has no sink in the model's main runs, so any that stays shuts the face, and limits the growth by assumption. A lack of deposition by the precursor alone, or a window's upper end, is therefore no sign that it's stable. In the other limit, if its carbon can also become graphite with no barrier, which may be too easy, the precursor alone first goes on depositing at 500 °C in rev-vdW-DF2. Only bare C atoms and chains become graphite, so any other fragments can jam the face, and delay that by over 100 K. Growth counts as self-limited at 600 to 650 °C in optB88-vdW, though it's unlimited at a lower temperature. Only thresholds tell the two apart, so it may still rise in step with the dose.", "rev-vdW-DF2": 0.0, "r²SCAN+rVV10": 0.0, "optB88-vdW": 0.0, "RPBE": 0.0}, {"member": "Ir(Me-amd)(CO)2", "note": "Any metal from the precursor by itself grows at this compound face's rates, though it would soon cover the face, so such growth may be false. As the precursor lands, a ligand already lets go of much of its hold on the metal, so its binding includes that, and its first barriers aren't those of the whole molecule. Whether a search finds such a form is partly chance, and can make similar precursors' binding differ by over 2 eV. The precursor's carbon has no sink in the model's main runs, so any that stays shuts the face, and limits the growth by assumption. A lack of deposition by the precursor alone, or a window's upper end, is therefore no sign that it's stable. In the other limit, if its carbon can also become graphite with no barrier, which may be too easy, the precursor alone first goes on depositing at 225 °C in rev-vdW-DF2. Only bare C atoms and chains become graphite, so any other fragments can jam the face, and delay that by over 100 K. Growth counts as self-limited at 200 to 225 °C in optB88-vdW, though it's unlimited at a lower temperature. Only thresholds tell the two apart, so it may still rise in step with the dose. At 200 °C in RPBE, where no growth is given, Ir starts to deposit within 200 more cycles, though perhaps not as the pure film. A functional was run so long at one temperature at most, so growth may start late at others too. At 175 °C in rev-vdW-DF2 the cycles don't settle, but swing, and their mean is given. Such swings need the model's uniform layer, and may not be real.", "rev-vdW-DF2": 0.0, "r²SCAN+rVV10": 0.0, "optB88-vdW": 0.0, "RPBE": 0.0}, {"member": "Ir(acac)(CO)2", "note": "At 300 °C rev-vdW-DF2 favours solid SiO2 after Ir(acac)(CO)2, by 1.05 eV an atom. The model keeps such atoms on top, for another dose to remove, so a real film may be less pure, or that solid. At 350 °C in r²SCAN+rVV10; 425 °C in optB88-vdW the deposit's ratio of Si to Ir is over an eighth off 1, so some or all of it is another silicide or the metal, though it counts as IrSi. Any metal from the precursor by itself grows at this compound face's rates, though it would soon cover the face, so such growth may be false. As the precursor lands, a ligand already lets go of much of its hold on the metal, so its binding includes that, and its first barriers aren't those of the whole molecule. Whether a search finds such a form is partly chance, and can make similar precursors' binding differ by over 2 eV. The precursor's carbon has no sink in the model's main runs, so any that stays shuts the face, and limits the growth by assumption. A lack of deposition by the precursor alone, or a window's upper end, is therefore no sign that it's stable. In the other limit, if its carbon can also become graphite with no barrier, which may be too easy, the precursor alone first goes on depositing at 550 °C in rev-vdW-DF2. Only bare C atoms and chains become graphite, so any other fragments can jam the face, and delay that by over 100 K. At 375 to 400 °C in r²SCAN+rVV10; 350 to 425 °C in optB88-vdW the cycles don't settle, but swing, and their mean is given. Such swings need the model's uniform layer, and may not be real. Near or below the simulated amounts of O*, DFT's layers rebuild the face or react, so their saturation is unsure, and a real face may go on reacting.", "rev-vdW-DF2": 25.0, "r²SCAN+rVV10": 25.0, "optB88-vdW": 0.0, "RPBE": 0.0}, {"member": "Ir(acac)3", "note": "Any metal from the precursor by itself grows at this compound face's rates, though it would soon cover the face, so such growth may be false. The precursor's carbon has no sink in the model's main runs, so any that stays shuts the face, and limits the growth by assumption. A lack of deposition by the precursor alone, or a window's upper end, is therefore no sign that it's stable. In the other limit, if its carbon can also become graphite with no barrier, which may be too easy, the precursor alone first goes on depositing at 250 °C in rev-vdW-DF2. Only bare C atoms and chains become graphite, so any other fragments can jam the face, and delay that by over 100 K. ", "rev-vdW-DF2": 0.0, "r²SCAN+rVV10": 0.0, "optB88-vdW": 0.0, "RPBE": 0.0}, {"member": "IrCl(CO)3", "note": "With shared crowding, 0 K. At 350 °C in rev-vdW-DF2; 425 to 450 °C in r²SCAN+rVV10; 300 to 325 °C in optB88-vdW; 550 to 650 °C in RPBE the deposit's ratio of Si to Ir is over an eighth off 1, so some or all of it is another silicide or the metal, though it counts as IrSi. Any metal from the precursor by itself grows at this compound face's rates, though it would soon cover the face, so such growth may be false. The precursor's carbon has no sink in the model's main runs, so any that stays shuts the face, and limits the growth by assumption. A lack of deposition by the precursor alone, or a window's upper end, is therefore no sign that it's stable. In the other limit, if its carbon can also become graphite with no barrier, which may be too easy, the precursor alone first goes on depositing at 325 °C in rev-vdW-DF2. Only bare C atoms and chains become graphite, so any other fragments can jam the face, and delay that by over 100 K. In rev-vdW-DF2 at 300 to 400 °C a dose converts or removes nearly all of the main solid in the one layer within reach, so with a deeper reach it might go on. Near or below the simulated amounts of Cl*, DFT's layers rebuild the face or react, so their saturation is unsure, and a real face may go on reacting.", "rev-vdW-DF2": 50.0, "r²SCAN+rVV10": 50.0, "optB88-vdW": 75.0, "RPBE": 0.0}, {"member": "IrCl3", "note": "Any metal from the precursor by itself grows at this compound face's rates, though it would soon cover the face, so such growth may be false. In rev-vdW-DF2, if it is as volatile as IrI3, IrCl3's dose is over 10,000 times its vapour pressure at 50 to 600 °C, so it would probably just condense there. The model doesn't let it, so any growth there may be false. Near or below the simulated amounts of Cl*, DFT's layers rebuild the face or react, so their saturation is unsure, and a real face may go on reacting.", "rev-vdW-DF2": 0.0, "r²SCAN+rVV10": 0.0, "optB88-vdW": 0.0, "RPBE": 0.0}, {"member": "IrCp(CO)2", "note": "With shared crowding, 50 K. At 450 to 550 °C in RPBE the deposit's ratio of Si to Ir is over an eighth off 1, so some or all of it is another silicide or the metal, though it counts as IrSi. Any metal from the precursor by itself grows at this compound face's rates, though it would soon cover the face, so such growth may be false. As the precursor lands, a ligand already lets go of much of its hold on the metal, so its binding includes that, and its first barriers aren't those of the whole molecule. Whether a search finds such a form is partly chance, and can make similar precursors' binding differ by over 2 eV. The precursor's carbon has no sink in the model's main runs, so any that stays shuts the face, and limits the growth by assumption. A lack of deposition by the precursor alone, or a window's upper end, is therefore no sign that it's stable. In the other limit, if its carbon can also become graphite with no barrier, which may be too easy, the precursor alone first goes on depositing at 350 °C in rev-vdW-DF2. Only bare C atoms and chains become graphite, so any other fragments can jam the face, and delay that by over 100 K. In rev-vdW-DF2 at 400 °C a dose converts or removes nearly all of the main solid in the one layer within reach, so with a deeper reach it might go on.", "rev-vdW-DF2": 0.0, "r²SCAN+rVV10": 0.0, "optB88-vdW": 0.0, "RPBE": 0.0}, {"member": "IrF6", "note": "At 425 °C in rev-vdW-DF2; 500 °C in r²SCAN+rVV10; 425 °C in optB88-vdW; 600 to 650 °C in RPBE the deposit's ratio of Si to Ir is over an eighth off 1, so some or all of it is another silicide or the metal, though it counts as IrSi. At 475 °C in r²SCAN+rVV10 the cycles don't settle, but swing, and their mean is given. Such swings need the model's uniform layer, and may not be real. In rev-vdW-DF2 at 400 °C a dose converts or removes nearly all of the main solid in the one layer within reach, so with a deeper reach it might go on. Near or below the simulated amounts of F*, DFT's layers rebuild the face or react, so their saturation is unsure, and a real face may go on reacting.", "rev-vdW-DF2": 0.0, "r²SCAN+rVV10": 0.0, "optB88-vdW": 0.0, "RPBE": 0.0}, {"member": "IrH(PF3)4", "note": "Any metal from the precursor by itself grows at this compound face's rates, though it would soon cover the face, so such growth may be false. Near or below the simulated amounts of P*, DFT's layers rebuild the face or react, so their saturation is unsure, and a real face may go on reacting.", "rev-vdW-DF2": 0.0, "r²SCAN+rVV10": 0.0, "optB88-vdW": 0.0, "RPBE": 0.0}]}]}